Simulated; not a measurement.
{"formula": "Hf4MnPd15", "space_group": "P4/mmm", "property": "orbital make-up of the electronic states", "method": {"name": "r²SCAN, with Löwdin's projections of the states", "program": "our DFT code", "known_error": "In our tests on 61 crystals, our DFT code and VASP agreed within 0.05 eV on a centre and 1 point on a share nine times in ten, but another choice of orbitals often changes a share by 10 to 60% of itself, and typically moves a centre by 0.1 eV, or by 0.3 for an early metal's d and 0.7 for a metal's p."}, "notes": ["Our DFT code projects the states on free atoms' orbitals, made orthogonal by Löwdin's method, and our own script averages over energy, so counts and shares are approximate.", "A shell's centre is the mean energy of the middle 80% of its filled states, over all its element's atoms, and its marks are the means around their 10% and 90% points. Its count includes its share of the bonds, so a formally empty shell has one too.", "Energies are from the Fermi level, and states are counted down to −12 eV, or −17 for Hf 5d. A shell may have gaps between its marks, so its centre is a mean and needn't be a level. Weight in a distant band can pull a mark far out, and the centre too.", "Densities of states are of both spins, and are converged to about 5%, except beside narrow peaks and in dips. Those at the Fermi level are averaged over about 0.1 eV, so beside a steep edge they take in its tail.", "These states are calculated without spin–orbit coupling, which would split Hf 5d.", "The remaining notes are on the crystal's structure and ground state.", "r²SCAN can give a metal moments that are too large, or that the real one lacks, and can choose the wrong order."], "caution": "Some of these results are doubtful; see the notes after them.", "values": {"filled_shells": {"Hf 5d": {"electrons_per_atom": 2.7, "centre_eV": -3.4, "lower_mark_eV": -5.4, "upper_mark_eV": -0.9}, "Mn 3d": {"electrons_per_atom": 5.4, "centre_eV": -2.99, "lower_mark_eV": -4.6, "upper_mark_eV": -1.2}, "Pd 4d": {"electrons_per_atom": 9.3, "centre_eV": -3.22, "lower_mark_eV": -5.1, "upper_mark_eV": -1.3}}, "states_at_the_fermi_level_per_eV_per_atom": 0.16, "mean_states_per_eV_per_atom_in_ranges_from_the_fermi_level": {"−1.5 to 0 eV": 0.78, "−0.3 to 0 eV": 0.29, "0 to 0.3 eV": 0.13, "0 to 1.5 eV": 0.31}, "shares_at_the_fermi_level_percent": {"Pd 4d": 31, "Hf 5d": 24, "Mn 3d": 5, "the rest": 41}, "states_at_the_fermi_level_per_eV_per_atom_of_its_element": {"Hf 5d": 0.19, "Mn 3d": 0.15, "Pd 4d": 0.064}}, "structure": {"cell": {"a": 3.971, "c": 19.811}, "sites": [["Hf", "2g", 0, 0, 0.1942], ["Hf", "2g", 0, 0, 0.3985], ["Mn", "1a", 0, 0, 0], ["Pd", "1c", 0.5, 0.5, 0], ["Pd", "2e", 0, 0.5, 0.5], ["Pd", "2h", 0.5, 0.5, 0.2], ["Pd", "2h", 0.5, 0.5, 0.4], ["Pd", "4i", 0, 0.5, 0.0995], ["Pd", "4i", 0, 0.5, 0.2997]], "relaxed_in": "r²SCAN", "starting_structure": "a guess, made by putting other elements into another crystal's structure, and relaxing or resizing it with learned potentials"}, "ground_state": {"method": "r²SCAN", "program": "our DFT code", "energy_above_hull_meV_per_atom": 0, "magnetic_order": "ferromagnetic", "kind_of_order_is_decided_in_this_method": false}, "notes_on_the_results": {"notes": ["Within 1.5 eV of the Fermi level the density of states, per eV and atom and averaged over about 0.1 eV, is highest (1.35) at the upper end of that range. Within 1.5 eV of the Fermi level it is lowest (0.057) at +0.65 eV.", "The rest of the states lies in shells that aren't named, such as most elements' outer s, or in no orbital, as between the atoms. At the Fermi level it is so large that the named shells are a poor description. Most metals' empty p shells aren't projected on, so their neighbours' counts and shares take in part of that weight.", "The remaining notes are on the crystal's structure and ground state.", "The magnetic order is undecided, since the lowest states are too close to rank with confidence."]}, "run_times": {"this_property": ["Our DFT code, r²SCAN single point with density of states, 2 runs (20 atoms, 1,156-point k-mesh for the density of states, spin-polarised): 3.6 min (243 k-points) and 6.0 min (588 k-points) on 16 vCPUs (Intel Xeon)."]}}